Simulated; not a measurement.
{"series": "S in elemental metals, at vacancies", "what_changes": "the host", "about": "These values are gathered from the members' own records, and the series may have further members that aren't given here. A pair of members is compared in the methods that have both. The methods disagree on it if two put it in opposite orders, each by more than any stated margin, and it's otherwise too close to tell if one is within that margin. Signs are counted likewise. A percentage is null where the mean size is within the margin. Agreement between methods doesn't show that they're right.", "quantities": [{"quantity": "the static solution energy from the guest's element, with the removed atom going to its own pure element, in eV", "methods_and_checks": [{"for": ["Al", "Ti", "Cu", "Mo", "Ru", "Rh", "Pd", "Ta", "β-Ta", "W", "β-W", "Ir", "Pt"], "about": "The guest's element is taken as S₂ gas, which is not its standard state. Calculated in VASP, in an ideal crystal, at r²SCAN's structures, which began from learned potentials' searches. The other methods are single points. We found no sound measurement for this sort of guest and host, so these values are unchecked."}, {"for": ["Co", "fcc Co", "Ni"], "about": "The guest's element is taken as S₂ gas, which is not its standard state. Calculated in VASP, in an ideal crystal, at RPBE's structures, which began from learned potentials' searches. The other methods are single points. We found no sound measurement for this sort of guest and host, so these values are unchecked."}], "members": [{"member": "Al", "note": "Its own record lists a doubt.", "r²SCAN": 0.2, "r²SCAN+rVV10": 0.02, "PBEsol": -0.37, "RPBE": 0.26}, {"member": "Ti", "r²SCAN": -1.81, "r²SCAN+rVV10": -2.01, "PBEsol": -2.23, "RPBE": -1.28}, {"member": "Co", "RPBE": 0.34, "r²SCAN": -0.11, "PBEsol": -0.55}, {"member": "fcc Co", "note": "Its own record lists a doubt.", "RPBE": 0.45, "r²SCAN": 0.57, "PBEsol": -0.6}, {"member": "Ni", "RPBE": 0.16, "r²SCAN": 0.0, "PBEsol": -0.69}, {"member": "Cu", "r²SCAN": 0.07, "r²SCAN+rVV10": -0.08, "PBEsol": -0.2, "RPBE": 0.36}, {"member": "Mo", "r²SCAN": 0.79, "r²SCAN+rVV10": 0.59, "PBEsol": 0.03, "RPBE": 0.89}, {"member": "Ru", "note": "Its own record lists a doubt.", "r²SCAN": 1.27, "r²SCAN+rVV10": 1.12, "PBEsol": 0.85, "RPBE": 1.43}, {"member": "Rh", "r²SCAN": 0.37, "r²SCAN+rVV10": 0.25, "PBEsol": 0.21, "RPBE": 0.66}, {"member": "Pd", "note": "Its own record lists a doubt.", "r²SCAN": -0.58, "r²SCAN+rVV10": -0.73, "PBEsol": -0.86, "RPBE": -0.26}, {"member": "Ta", "r²SCAN": -0.53, "r²SCAN+rVV10": -0.69, "PBEsol": -0.69, "RPBE": -0.14}, {"member": "β-Ta", "note": "Ta has 5 kinds of site, and its lowest vacancy found is on the Wyckoff site 8i alone, and on the site 2a with the guest, so the binding energy includes that move.", "r²SCAN": -1.2, "r²SCAN+rVV10": -1.4, "PBEsol": -1.61, "RPBE": -0.76}, {"member": "W", "r²SCAN": 2.06, "r²SCAN+rVV10": 1.88, "PBEsol": 1.24, "RPBE": 2.02}, {"member": "β-W", "note": "W has 2 kinds of site, and its lowest vacancy found is on the Wyckoff site 6c with or without the guest.", "r²SCAN": 1.55, "r²SCAN+rVV10": 1.36, "PBEsol": 0.89, "RPBE": 1.67}, {"member": "Ir", "note": "Its own record lists a doubt.", "r²SCAN": 1.89, "r²SCAN+rVV10": 1.76, "PBEsol": 1.42, "RPBE": 1.92}, {"member": "Pt", "note": "Its own record lists a doubt.", "r²SCAN": 0.52, "r²SCAN+rVV10": 0.41, "PBEsol": 0.27, "RPBE": 0.69}], "agreement": {"margin": 0.03, "all methods": {"on_each_member's_sign": {"agree": 10, "disagree": 5, "too_close_to_tell": 1}, "on_each_pair's_order": {"agree": 106, "disagree": 11, "too_close_to_tell": 3}}, "PBEsol against r²SCAN": {"on_each_member's_sign": {"agree": 11, "disagree": 3, "too_close_to_tell": 2}, "on_each_pair's_order": {"agree": 109, "disagree": 10, "too_close_to_tell": 1}, "mean_difference": -0.497, "mean_absolute_difference_as_percent_of_the_mean_size": 58.8, "mean_absolute_difference_in_changes_between_members_as_percent_of_their_mean_size": 24.7}, "RPBE against r²SCAN": {"on_each_member's_sign": {"agree": 14, "disagree": 1, "too_close_to_tell": 1}, "on_each_pair's_order": {"agree": 113, "disagree": 5, "too_close_to_tell": 2}, "mean_difference": 0.209, "mean_absolute_difference_as_percent_of_the_mean_size": 27.1, "mean_absolute_difference_in_changes_between_members_as_percent_of_their_mean_size": 17.8}, "r²SCAN+rVV10 against r²SCAN": {"on_each_member's_sign": {"agree": 11, "disagree": 1, "too_close_to_tell": 1}, "on_each_pair's_order": {"agree": 78, "disagree": 0}, "mean_difference": -0.163, "mean_absolute_difference_as_percent_of_the_mean_size": 16.5, "mean_absolute_difference_in_changes_between_members_as_percent_of_their_mean_size": 2.6}}}, {"quantity": "the static binding energy of an interstitial guest to the vacancy, positive where they attract, in eV", "methods_and_checks": [{"for": ["Al", "Ti", "Cu", "Mo", "Ru", "Rh", "Pd", "Ta", "β-Ta", "W", "β-W", "Ir", "Pt"], "about": "Calculated in VASP, in an ideal crystal, at r²SCAN's structures, which began from learned potentials' searches. The other methods are single points. We found no sound measurement for this sort of guest and host, so these values are unchecked."}, {"for": ["Co", "fcc Co", "Ni"], "about": "Calculated in VASP, in an ideal crystal, at RPBE's structures, which began from learned potentials' searches. The other methods are single points. We found no sound measurement for this sort of guest and host, so these values are unchecked."}], "members": [{"member": "Al", "note": "Its own record lists a doubt.", "r²SCAN": 2.07, "r²SCAN+rVV10": 2.14, "PBEsol": 1.91, "RPBE": 1.68}, {"member": "Ti", "r²SCAN": 1.46, "r²SCAN+rVV10": 1.6, "PBEsol": 1.68, "RPBE": 1.22}, {"member": "Co", "RPBE": 3.46, "r²SCAN": 4.05, "PBEsol": 4.22}, {"member": "fcc Co", "note": "Its own record lists a doubt.", "RPBE": 2.64, "r²SCAN": 3.55, "PBEsol": 3.29}, {"member": "Ni", "RPBE": 2.6, "r²SCAN": 3.4, "PBEsol": 3.26}, {"member": "Cu", "r²SCAN": 3.16, "r²SCAN+rVV10": 3.43, "PBEsol": 3.35, "RPBE": 2.61}, {"member": "Mo", "r²SCAN": 5.64, "r²SCAN+rVV10": 5.88, "PBEsol": 5.84, "RPBE": 5.29}, {"member": "Ru", "note": "Its own record lists a doubt.", "r²SCAN": 4.9, "r²SCAN+rVV10": 5.15, "PBEsol": 5.31, "RPBE": 4.57}, {"member": "Rh", "r²SCAN": 2.72, "r²SCAN+rVV10": 2.99, "PBEsol": 3.12, "RPBE": 2.35}, {"member": "Pd", "note": "Its own record lists a doubt.", "r²SCAN": 1.3, "r²SCAN+rVV10": 1.5, "PBEsol": 1.73, "RPBE": 1.09}, {"member": "Ta", "r²SCAN": 2.56, "r²SCAN+rVV10": 2.67, "PBEsol": 2.92, "RPBE": 2.52}, {"member": "β-Ta", "note": "Ta has 5 kinds of site, and its lowest vacancy found is on the Wyckoff site 8i alone, and on the site 2a with the guest, so the binding energy includes that move.", "r²SCAN": 3.17, "r²SCAN+rVV10": 3.28, "PBEsol": 3.22, "RPBE": 2.99}, {"member": "W", "r²SCAN": 7.0, "r²SCAN+rVV10": 7.23, "PBEsol": 7.04, "RPBE": 6.61}, {"member": "β-W", "note": "W has 2 kinds of site, and its lowest vacancy found is on the Wyckoff site 6c with or without the guest.", "r²SCAN": 5.63, "r²SCAN+rVV10": 5.81, "PBEsol": 5.72, "RPBE": 5.27}, {"member": "Ir", "note": "Its own record lists a doubt.", "r²SCAN": 4.19, "r²SCAN+rVV10": 4.42, "PBEsol": 4.61, "RPBE": 3.87}, {"member": "Pt", "note": "Its own record lists a doubt.", "r²SCAN": 1.9, "r²SCAN+rVV10": 2.13, "PBEsol": 2.5, "RPBE": 1.8}], "agreement": {"margin": 0.03, "all methods": {"on_each_member's_sign": {"agree": 16, "disagree": 0}, "on_each_pair's_order": {"agree": 110, "disagree": 8, "too_close_to_tell": 2}}, "PBEsol against r²SCAN": {"on_each_member's_sign": {"agree": 16, "disagree": 0}, "on_each_pair's_order": {"agree": 113, "disagree": 4, "too_close_to_tell": 3}, "mean_difference": 0.189, "mean_absolute_difference_as_percent_of_the_mean_size": 7.3, "mean_absolute_difference_in_changes_between_members_as_percent_of_their_mean_size": 15.1}, "RPBE against r²SCAN": {"on_each_member's_sign": {"agree": 16, "disagree": 0}, "on_each_pair's_order": {"agree": 112, "disagree": 4, "too_close_to_tell": 4}, "mean_difference": -0.383, "mean_absolute_difference_as_percent_of_the_mean_size": 10.8, "mean_absolute_difference_in_changes_between_members_as_percent_of_their_mean_size": 13.8}, "r²SCAN+rVV10 against r²SCAN": {"on_each_member's_sign": {"agree": 13, "disagree": 0}, "on_each_pair's_order": {"agree": 75, "disagree": 0, "too_close_to_tell": 3}, "mean_difference": 0.195, "mean_absolute_difference_as_percent_of_the_mean_size": 5.5, "mean_absolute_difference_in_changes_between_members_as_percent_of_their_mean_size": 3.6}}}]}